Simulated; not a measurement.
{"formula": "Li2ZnSnO4", "space_group": "Pc", "property": "Bader charges", "method": {"name": "r²SCAN, with Bader's analysis of the density", "program": "our DFT code", "known_error": "In our tests on over 100 crystals, our DFT code's and VASP's mean charges of an element differed by 0.01 e in the median, and by about 0.3 e at most, in perchlorates, where our DFT code's match a calculation with all the electrons."}, "notes": ["A Bader charge is not an oxidation state: in a salt it's usually smaller, and in an alloy it also counts how the atoms share the space.", "Our own script averages the atoms' charges, and gives any maximum of the density on a bond between two like atoms of a non-metal or metalloid to those atoms.", "The values leave out spin–orbit coupling.", "The remaining notes are on the crystal's structure and ground state.", "The gap in r²SCAN is typically 20 to 30% too narrow, by our tests."], "values": {"mean_charges_e": {"Li": 0.9, "Zn": 1.28, "Sn": 2.36, "O": -1.36}, "mean_basin_volumes_Å3": {"Li": 3.0, "Zn": 10.8, "Sn": 13.0, "O": 16.1}}, "structure": {"cell": {"a": 5.135, "b": 5.642, "c": 8.283, "beta": 128.31}, "sites": [["Li", "2a", 0, 0.1781, 0], ["Li", "2a", 0.2516, 0.3384, 0.7506], ["Zn", "2a", 0.7503, 0.3425, 0.2493], ["Sn", "2a", 0.4991, 0.1589, 0.5007], ["O", "2a", 0.1115, 0.1675, 0.4977], ["O", "2a", 0.3714, 0.3289, 0.2545], ["O", "2a", 0.6194, 0.1702, 0.0016], ["O", "2a", 0.865, 0.3293, 0.7465]], "relaxed_in": "r²SCAN", "starting_structure": "a guess, made by putting other elements into a known structure and scaling its cell"}, "ground_state": {"method": "r²SCAN", "program": "our DFT code", "energy_above_hull_meV_per_atom": 69, "magnetic_order": "none"}, "run_times": {"this_property": ["Our DFT code, r²SCAN single point with Bader charges (16 atoms, 200 k-points): 15 s on 16 vCPUs (Intel Xeon)."]}}